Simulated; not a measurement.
{"formula": "MnSb2Te4", "space_group": "C2/m", "property": "surface energy and band edges", "of": {"face": "(2 0 1)", "termination": "half a plane of Mn, with Te at 0.64 Å beneath it as cut"}, "method": {"name": "r²SCAN+rVV10 on a slab", "program": "dft"}, "notes": ["The cut leaves half of one plane on each side, and a face that ends in a whole plane can have very different values.", "The slab is bare and stoichiometric. A learned potential (PET-OMat) chose its cut and starting positions, from which r²SCAN+rVV10 relaxed it, with its middle held.", "The values leave out spin–orbit coupling.", "The remaining notes are on the crystal's structure and ground state.", "Without a U, the gap in r²SCAN+rVV10 of a compound with moments on an open d shell can be several times too narrow.", "r²SCAN+rVV10 can choose the wrong magnetic order, or give one to a crystal that really has none."], "caution": "Some of these results are doubtful; see the notes after them.", "structure": {"cell": {"a": 14.109, "b": 4.247, "c": 16.138, "beta": 115.37}, "sites": [["Mn", "2a", 0, 0, 0], ["Mn", "2d", 0, 0.5, 0.5], ["Sb", "4i", 0.1507, 0, 0.3789], ["Sb", "4i", 0.2229, 0, 0.8666], ["Te", "4i", 0.1571, 0, 0.5601], ["Te", "4i", 0.1601, 0, 0.1777], ["Te", "4i", 0.3866, 0, 0.0476], ["Te", "4i", 0.4906, 0, 0.3187]], "relaxed_in": "r²SCAN+rVV10", "starting_structure": "a guess, made by putting other elements into another crystal's structure, and relaxing or resizing it with learned potentials", "slab": {"atoms": 112, "thickness_A": 20.4, "surface_cell": {"a": 4.25, "b": 40.39, "gamma": 90.0}}}, "values": {"surface_energy_J_per_m2": null, "ionisation_energy_eV": null, "electron_affinity_eV": null}, "ground_state": {"method": "r²SCAN+rVV10", "program": "dft", "energy_above_hull_meV_per_atom": 15, "magnetic_order": "antiferromagnetic"}, "notes_on_the_results": {"notes": ["The slab, or the cell that it's set against, may not have kept the crystal's state of spins and orbitals, since the slab has under a quarter of that cell's gap. So its figures are unreliable, and none is given as a value.", "The cut breaks 4.7 Sb–Te (3.25 Å) and 3.5 Mn–Te (2.79 to 2.95 Å) bonds per nm², for the two new faces together.", "The remaining notes are on the crystal's structure and ground state.", "Another structure of this formula, one built by analogy in space group R-3m, lies 7 meV per atom below the crystal."], "on_the_method": {"known_error": "None applies, since it gives no value."}}, "run_times": {"this_property": ["The learned potential PET-OMat, first guess at the structure, which DFT may not use (28 atoms): 10 s on 4 vCPUs (Intel Xeon).", "The learned potential PET-OMat, screening and relaxations of candidate slabs, 4 runs: from 83 s (at most 96 atoms, 1 face) to 5.0 min (at most 96 atoms, 13 faces) on 16 vCPUs, summing to 11 min.", "r²SCAN+rVV10 single point, 11 runs (spin-polarised): from 17 s (28 atoms, 42 k-points) to 11 min (112 atoms, 7 k-points, cell with vacuum) on 16 vCPUs, summing to 32 min.", "r²SCAN+rVV10 single point, 3 runs (26 k-points, spin-polarised, cell with vacuum): from 14 min to 16 min (both of those: 112 atoms) on 32 vCPUs (Intel Xeon), summing to 45 min.", "r²SCAN+rVV10 relaxation in a fixed cell, 5 runs (spin-polarised, cell with vacuum): from 82 s (28 atoms, 12 k-points, 5 steps) to 5.8 min (84 atoms, 4 k-points, 7 steps) on 16 vCPUs, summing to 16 min.", "r²SCAN+rVV10 relaxation in a fixed cell, 2 runs (spin-polarised, cell with vacuum): 7.1 min (140 atoms, 4 k-points, 8 steps) and 12 min (112 atoms, 9 k-points, 7 steps) on 32 vCPUs (Intel Xeon).", "r²SCAN+rVV10 single point with band energies, 4 runs (spin-polarised): from 9 s (28 atoms, 15 k-points, bands at 1 k-point) to 15 min (140 atoms, 4 k-points, bands at 14 k-points, cell with vacuum) on 16 vCPUs, summing to 25 min.", "HSE06 single point with band energies (28 atoms, 4 k-points, bands at 6 k-points, spin-polarised): 80 s on 32 vCPUs (Intel Xeon).", "PBEsol+U single point (28 atoms, 4 k-points, spin-polarised): 18 s on 4 vCPUs (AMD EPYC).", "HSE06 single point, 2 runs (28 atoms, spin-polarised): 48 s (4 k-points) and 6.5 min (8 k-points, cell with vacuum) on 16 vCPUs.", "Together these used 59 vCPU-hours.", "These runs were for 4 cuts of its faces together."]}}